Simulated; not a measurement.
{"formula": "CsAs2S4", "space_group": "P-1", "property": "band gap", "method": {"name": "HSE06, without phonons or spin–orbit coupling, but for the values that name the coupling", "program": "dft", "known_error": "In our tests on 150 semiconductors to which it gave 1 to 4 eV, HSE06 missed the measured gap by 0.3 eV on average, and was up to about 1 eV too narrow in ionic ones."}, "notes": ["HSE06's band edges were sought on its k-mesh, at points where the ground state's bands lie at or near their edges, and where its own levels pointed to a narrower gap. So a place that symmetry doesn't fix is usually taken from those bands, and is only rough.", "Coordinates of k are in the reciprocal axes of the conventional cell."], "values": {"band_gap_eV": 2.57, "gap_type": "indirect", "valence_top_at": "zone-boundary point k = (0, 0.5, −0.5)", "conduction_bottom_at": "zone-boundary point k = (0.5, −0.5, 0)", "least_direct_gap_eV": 2.78, "least_direct_gap_at": "near k = (−0.38, 0.54, 0.06)", "band_gap_with_spin_orbit_eV": 2.56}, "structure": {"cell": {"a": 6.285, "b": 6.499, "c": 9.458, "alpha": 91.14, "beta": 98.82, "gamma": 103.82}, "sites": [["Cs", "2i", 0.1533, 0.3156, 0.4219], ["As", "2i", 0.1737, 0.355, 0.9419], ["As", "2i", 0.4141, 0.8823, 0.1883], ["S", "2i", 0.0762, 0.8024, 0.2614], ["S", "2i", 0.1634, 0.6926, 0.9162], ["S", "2i", 0.4239, 0.9248, 0.5828], ["S", "2i", 0.4687, 0.415, 0.7773]], "relaxed_in": "r²SCAN+rVV10", "starting_structure": "a guess, made by putting other elements into another crystal's structure, and relaxing or resizing it with learned potentials"}, "ground_state": {"method": "r²SCAN+rVV10", "program": "dft", "energy_above_hull_meV_per_atom": 22, "band_gap_eV": 1.93, "magnetic_order": "none"}, "notes_on_the_results": {"notes": ["The gap with spin–orbit coupling is HSE06's, less the 0.01 eV that the coupling takes from the gap in r²SCAN on this structure."]}, "run_times": {"this_property": ["HSE06 single point with band energies (14 atoms, 24 k-points, bands at 9 k-points): 37 s on 16 vCPUs (Intel Xeon).", "r²SCAN single point (14 atoms, 24 k-points): 15 s on 4 vCPUs (Intel Xeon).", "r²SCAN single point (14 atoms, 120 k-points): 6 s on 16 vCPUs (AMD EPYC).", "r²SCAN single point with band energies, 3 runs (14 atoms, 24 k-points): from 7 s (bands at 96 k-points) to 8 s (bands at 60 k-points) on 16 vCPUs, summing to 23 s.", "r²SCAN+SOC single point with band energies (14 atoms, 24 k-points, with a search for the band edges over many further k-points): 28 s on 16 vCPUs (AMD EPYC).", "Together these used 26 vCPU-minutes.", "Of these, the runs added for a study of the band edges with spin–orbit coupling (methods run: r²SCAN, r²SCAN+SOC) used 16 vCPU-minutes.", "A calculation may also rest on runs that weren't added for it."]}}